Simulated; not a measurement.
{"property": "ideal tensile strength", "host": "ZnS", "host_structure": "wurtzite", "load": "tension along [1 0 -1 0]", "series": ["Ideal strengths of wurtzite ZnS", "The ideal strength of wurtzite crystals in tension along [1 0 -1 0]"], "definition": "The crystal is stretched along [1 0 -1 0], which is z, with its atoms and the other five stresses relaxed. The x axis is along [-1 2 -1 0]. The ideal strength is the first peak of the true stress against the engineering strain, along a path that keeps the cell's periodicity and the symmetry that the load leaves. It is an upper bound for a crystal with no defects, and real ones usually fail far below it.", "method": "r²SCAN, PBEsol and RPBE each relaxed the crystal and followed its own path, in VASP 6.6.1 (a patched build), in a cell of 4 atoms with 1,536 k-points and Gaussian smearing of 0.1 eV. All values are from plane waves to 600 eV and the PAW datasets Zn_GW and S_h. Stresses were corrected for the basis's Pulay stress. An optimiser of ours relaxed whatever the load's symmetry leaves free, until what was left should change the stress by about 1% or 0.02 GPa, though a point, even the peak, can be some 6% high where the crystal is about to give way. The highest point was then nudged, within that symmetry, and relaxed again more tightly. A fall of under 2% or 0.03 GPa isn't counted as a peak. The peak is the highest calculated point, so its strain can be off by half a step, and its stress can be about 2% low. HSE06 is a single point at r²SCAN's peak, on 125 k-points. Its stress is the slope of its energy along that path, with r²SCAN's change to the finer mesh added, so it only estimates its own peak. The runs had no spin. r²SCAN's path was tested near its highest stress, and further back if it was unstable there. The test took the phonons by finite displacements (Phonopy), at the 8 wavevectors of a supercell of 32 atoms with 32 k-points, and long waves in every direction from the elastic constants under that stress. It misses instabilities at other wavevectors, and any that has healed by that strain. Wavevectors are in the conventional cell's reciprocal vectors. Gaps are those on the k-mesh. There is no spin–orbit coupling, zero-point motion or temperature.", "known_errors": "On the cases calculated so far, the main method missed its check against published measurements, most of them taken from abstracts or at second hand: the limit in tension should be at least the strength of the best whiskers, nanowires and sheets, and was 2.4 times that at the median of 31 axes. But it was over 10% below in 5, mostly fcc metals along [1 1 0], whose measurements are themselves doubtful. Over all, the order was right in 84% of the pairs whose measurements differ by over 30%. In a sample of cases, a finer k-mesh with less smearing moved most peaks by under 1%, but several metals' by up to 7%. Where a curve pauses, the mesh can also decide whether that pause counts as the first peak, and so change the value severalfold. Single points in a second code, our DFT code, on the same structures gave most peak stresses within 2%, and all over 1 GPa within 6%. Where PBEsol's peak was estimated in the same way as HSE06's, as a test, it missed that functional's own by 1% at the median, but by over 10% in a few cases.", "peak_stress_GPa": {"r2SCAN": 12.2, "PBEsol": 12.5, "RPBE": 8.3, "HSE06": 11.4}, "agreement": "The methods span 4.2 GPa, or 38% of their mean size.", "strain_at_the_peak_percent": {"r2SCAN": 15.4, "PBEsol": 16.9, "RPBE": 12.5}, "how_the_path_ends": {"r2SCAN, PBEsol and RPBE": "The stress passes through a smooth peak."}, "earlier_instability": "In r²SCAN no tested phonon or long wave is clearly unstable at a strain of 15.0%, where the stress is 99% of its highest.", "peak_stress_over_modulus_under_this_load_r2SCAN": 0.128, "unstrained_crystal": {"space_group": "P6_3mc (186)", "conventional_cell_to_which_the_indices_refer": {"r2SCAN": {"a_ang": 3.808, "c_ang": 6.251, "gamma": 120.0}, "PBEsol": {"a_ang": 3.784, "c_ang": 6.211, "gamma": 120.0}, "RPBE": {"a_ang": 3.896, "c_ang": 6.382, "gamma": 120.0}}, "modulus_under_this_load_from_the_elastic_constants_r2SCAN_GPa": 95, "the_same_from_a_parabola_through_the_path's_first_three_points_r2SCAN_GPa": 95, "structure_r2SCAN": {"cell_ang": [[-1.904, 0.0, 3.298], [3.808, 0.0, 0.0], [0.0, 6.251, 0.0]], "atoms_ang": ["Zn 1.904 0.009 1.099", "Zn 0.000 3.134 2.199", "S 1.904 2.347 1.099", "S 0.000 5.473 2.199"]}}, "path_r2SCAN": {"columns": ["strain_percent", "stress_GPa", "energy_meV_per_atom", "volume_change_percent", "strain_along_x_percent", "strain_along_y_percent", "the_Zn–S_bond_that_stretches_most_ang", "gap_eV"], "rows": ["0.0 | 0.0 | 0.0 | 0.0 | 0.0 | 0.0 | 2.335 | 2.76", "1.0 | 0.96 | 0.6 | 0.4 | -0.4 | -0.2 | 2.343 | 2.72", "2.5 | 2.42 | 3.8 | 1.0 | -0.9 | -0.5 | 2.355 | 2.66", "5.0 | 4.76 | 14.9 | 2.1 | -1.7 | -1.0 | 2.378 | 2.53", "7.5 | 7.04 | 32.6 | 3.2 | -2.4 | -1.6 | 2.408 | 2.39", "10.0 | 9.1 | 56.5 | 4.4 | -3.0 | -2.2 | 2.445 | 2.23", "12.5 | 10.9 | 85.8 | 5.7 | -3.5 | -2.7 | 2.492 | 2.07", "15.0 | 12.1 | 119.0 | 7.0 | -3.7 | -3.4 | 2.554 | 1.93", "15.4 | 12.2 | 124.9 | 7.4 | -3.7 | -3.4 | 2.573 | 1.92", "15.8 | 12.2 | 130.9 | 7.6 | -3.7 | -3.5 | 2.592 | 1.91", "17.5 | 11.9 | 153.9 | 9.1 | -3.6 | -3.7 | 2.676 | 1.89", "20.0 | 5.88 | 181.8 | 14.2 | -2.3 | -2.6 | 3.053 | 2.33"]}, "tests_of_stability_r2SCAN": {"columns": ["strain_percent", "lowest_phonon", "stiffness_of_the_softest_long_wave_GPa"], "rows": ["15.0 | 1.66 THz at q = (0, 0, 0.5) | 11.8"]}, "path_PBEsol_strain_percent_and_stress_GPa": "0.0 0.0; 1.0 0.93; 2.5 2.35; 5.0 4.68; 7.5 6.9; 10.0 9.01; 12.5 10.8; 15.0 12.1; 16.2 12.4; 16.9 12.5; 17.5 12.4; 18.8 12.0; 20.0 9.57", "path_RPBE_strain_percent_and_stress_GPa": "0.0 0.0; 1.0 0.84; 2.5 2.07; 5.0 4.07; 7.5 5.91; 10.0 7.42; 12.5 8.3; 13.8 8.26; 15.0 7.31", "at_the_highest_stress_r2SCAN": {"space_group": "Cmc2_1 (36)", "stresses_xx_yy_zz_yz_xz_xy_GPa_tension_positive": [0.0, 0.01, 12.2, 0.0, 0.0, 0.0], "bonds_in_the_cell_with_their_lengths_unstrained_and_here_ang": ["2 Zn–S: 2.34 to 2.57", "4 Zn–S: 2.34 to 2.37", "2 Zn–S: 2.34 to 2.33"], "structure": {"cell_ang": [[-1.833, 0.0, 3.807], [3.666, 0.0, 0.0], [0.0, 6.039, 0.0]], "atoms_ang": ["Zn 1.833 -0.021 1.349", "Zn 0.000 2.999 2.457", "S 1.833 2.297 1.127", "S 0.000 5.317 2.680"]}}, "gaps_there_on_HSE06's_mesh_eV": {"HSE06": 2.55, "r2SCAN": 1.92}, "run_times": ["r²SCAN relaxation of the crystal, in VASP (4 atoms): 307 s on 16 vCPUs (Intel Xeon).", "r²SCAN relaxations along the path, in VASP, 2 runs (4 atoms): 1,227 to 1,386 s each on 16 vCPUs (AMD EPYC).", "HSE06 single point at the peak, in VASP (4 atoms): 411 s on 32 vCPUs (Intel Xeon).", "r²SCAN single point at the peak, in VASP (4 atoms): 39 s on 16 vCPUs (AMD EPYC).", "r²SCAN phonons and stiffness of the unstrained crystal, in VASP (32 atoms): 4,164 s on 32 vCPUs (AMD EPYC).", "r²SCAN phonons and stiffness of the strained crystal, in VASP (32 atoms): 4,644 s on 32 vCPUs (AMD EPYC).", "PBEsol relaxation of the crystal, in VASP (4 atoms): 61 s on 16 vCPUs (Intel Xeon).", "PBEsol relaxations along the path, in VASP (4 atoms): 634 s on 16 vCPUs (AMD EPYC).", "RPBE relaxation of the crystal, in VASP (4 atoms): 58 s on 16 vCPUs (Intel Xeon).", "RPBE relaxations along the path, in VASP (4 atoms): 494 s on 16 vCPUs (AMD EPYC)."]}